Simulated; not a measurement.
{"title": "Ordered monolayers of R–SH (R = 1H,1H,2H,2H-perfluorodecyl) on bare wurtzite ZnO(10-10)", "method": "Plane-wave PAW DFT in VASP 6.6.1, at 0 K with no vibrations. rev-vdW-DF2 relaxed the structures, and r²SCAN+rVV10, optB88-vdW and BEEF-vdW are single points on those. The three vdW-DFs use VASP's recommended PAW datasets at 500 eV, and r²SCAN+rVV10 harder ones at 600 eV. The single points have real-space projectors, a dipole correction and on a metal a finer mesh of k-points than the relaxations. Smearing is Gaussian, of 0.15 eV on a metal and otherwise 0.03, and energies are extrapolated to none. At each density, rigid molecules with extended chains were packed from random starts, the learned potential PET-MAD-S with D3 relaxed and varied the best of those, and DFT relaxed the lowest few. The free molecule is the lowest of up to four conformers, with its chain extended. A second search on the potential began from the lowest arrangements of the heads and their protons that it had found with ethyl tails.", "known_errors": "This kind of calculation missed our marks against measured monolayers, each of which was compared at its measured density, or else at the one with the lowest energy per molecule. For 33 layers the change of work function was off by 0.5 to 0.6 eV (69 to 87%, by the functional), mostly too negative, which is about as poor as guessing one value. Only 8 of those were measured from a clean face, and there rev-vdW-DF2 was off by 0.4 eV (56%). The tilts of 22 were off by 23° (109%), mostly too large. The thicknesses of 13 were off by 18%, and the densities of 18 by 19%, both mostly too small. The energies are unchecked. A second, harder search of 55 random layers found a packing over 0.1 eV lower for 3 of them, by up to 0.3 eV (16%). It moved their changes of work function, which depend strongly on the packing, by about 0.14 eV (12%) on average, and by up to 1.6 eV. Finer k-points moved 16 layers' energies by at most 0.02 eV (0.3% on average). The layer is a perfect crystal with at most three molecules in its cell, on a flat face. So small a cell can space the heads unevenly, which overstates a layer's crowding. A real layer has disordered chains, domains and pinholes, and may rebuild the face, as thiolates do on Cu, Ag and Au by binding adatoms. The search started from the stated form of the head, with acidic protons free to move, so another form may be lower. No barrier to forming the layer, or to its falling apart, was calculated. The energies leave out the entropy that a gas loses on binding, and any solvent, so they don't by themselves say which density forms. ", "face": {"name": "bare wurtzite ZnO(10-10)", "made": "The slab was cut from the bulk crystal, with 4 bilayers, of which the lowest 2 are held. Its back is bare and relaxed. It keeps the lattice constants of r²SCAN+rVV10, and was relaxed again in each layer's own cell."}, "molecule": {"formula": "C₁₀H₅F₁₇S", "smiles": "SCCC(F)(F)C(F)(F)C(F)(F)C(F)(F)C(F)(F)C(F)(F)C(F)(F)C(F)(F)F", "R": "1H,1H,2H,2H-perfluorodecyl"}, "equation": "R–SH → RS* + H*", "notation": "* marks what is on the face, and a negative energy is downhill from the clean face and the gas. The H* is on one of the face's anions. A tilt is from the face's normal, and the thickness runs from the clean face's highest atom to each molecule's highest, both other than H, and is averaged over the cell's molecules. The change of work function is that of the vacuum level over the face, against that under the slab. It leaves out band bending.", "layers": [{"molecules_per_nm²": 2.98, "area_per_molecule_Å²": 33.5, "molecules_in_the_cell": 1, "k_points": "3×3", "energy_of_the_equation_per_molecule_eV": {"rev-vdW-DF2": -2.56, "r²SCAN+rVV10": -2.86, "optB88-vdW": -3.1, "BEEF-vdW": -2.6}, "energy_per_area_in_rev-vdW-DF2_eV_per_nm²": -7.6, "change_of_work_function_eV": {"rev-vdW-DF2": 0.34, "r²SCAN+rVV10": 0.41, "optB88-vdW": 0.35, "BEEF-vdW": 0.45}, "tilt_of_each_tail_degrees": [43], "thickness_Å": 12.5, "gauche_bonds_within_the_cell's_tails": 0, "each_molecule's_bonds_to_the_face_Å": ["S–Zn 2.36, S–Zn 2.44"], "packings_relaxed_with_the_potential": 205, "DFT's_other_packings_above_it_eV_per_molecule": [0.05, 0.06]}, {"molecules_per_nm²": 2.39, "area_per_molecule_Å²": 41.9, "molecules_in_the_cell": 2, "k_points": "2×2", "energy_of_the_equation_per_molecule_eV": {"rev-vdW-DF2": -2.57, "r²SCAN+rVV10": -2.89, "optB88-vdW": -3.11, "BEEF-vdW": -2.56}, "energy_per_area_in_rev-vdW-DF2_eV_per_nm²": -6.1, "change_of_work_function_eV": {"rev-vdW-DF2": -0.28, "r²SCAN+rVV10": -0.21, "optB88-vdW": -0.27, "BEEF-vdW": -0.19}, "tilt_of_each_tail_degrees": [57, 55], "thickness_Å": 10.2, "gauche_bonds_within_the_cell's_tails": 0, "each_molecule's_bonds_to_the_face_Å": ["S–Zn 2.35, S–Zn 2.48", "S–Zn 2.35, S–Zn 2.45"], "packings_relaxed_with_the_potential": 435, "DFT's_other_packings_above_it_eV_per_molecule": [0.07, 0.12]}, {"molecules_per_nm²": 1.99, "area_per_molecule_Å²": 50.3, "molecules_in_the_cell": 1, "k_points": "2×3", "energy_of_the_equation_per_molecule_eV": {"rev-vdW-DF2": -2.57, "r²SCAN+rVV10": -2.86, "optB88-vdW": -3.1, "BEEF-vdW": -2.57}, "energy_per_area_in_rev-vdW-DF2_eV_per_nm²": -5.1, "change_of_work_function_eV": {"rev-vdW-DF2": -0.33, "r²SCAN+rVV10": -0.26, "optB88-vdW": -0.33, "BEEF-vdW": -0.27}, "tilt_of_each_tail_degrees": [62], "thickness_Å": 9.3, "gauche_bonds_within_the_cell's_tails": 0, "each_molecule's_bonds_to_the_face_Å": ["S–Zn 2.40, S–Zn 2.41"], "packings_relaxed_with_the_potential": 216, "DFT's_other_packings_above_it_eV_per_molecule": [0.14, 0.17]}], "between_the_densities": {"molecules_per_nm²_with_the_lowest_energy_per_molecule": {"rev-vdW-DF2": 1.99, "r²SCAN+rVV10": 2.39, "optB88-vdW": 2.39, "BEEF-vdW": 2.98}, "one_density_is_within_0.05_eV_of_the_lowest_in_every_method": true, "energy_of_each_added_molecule_eV": {"from 1.99 to 2.39 per nm²": {"rev-vdW-DF2": -2.5, "r²SCAN+rVV10": -3.1, "optB88-vdW": -3.2, "BEEF-vdW": -2.5}, "from 2.39 to 2.98 per nm²": {"rev-vdW-DF2": -2.5, "r²SCAN+rVV10": -2.8, "optB88-vdW": -3.0, "BEEF-vdW": -2.7}}, "note": "An added molecule's energy is a small difference between two layers, which magnifies their errors several times."}, "structure_of_one_layer": {"molecules_per_nm²": 2.98, "cell_Å": [[6.451, 0.0, 0.0], [0.0, 5.196, 0.0], [0.0, 0.0, 42.0]], "atoms_Å": ["Zn 1.61 0.16 1.34 held", "O 1.61 1.97 1.00 held", "Zn 6.45 2.58 1.82 held", "O 6.45 4.54 1.96 held", "Zn 6.45 5.18 3.88 held", "O 0.00 1.94 3.77 held", "Zn 1.62 2.56 4.68 held", "O 1.61 4.53 4.76 held", "Zn 1.58 5.15 6.65", "O 1.57 1.94 6.60", "Zn 0.01 2.54 7.68", "O -0.01 4.54 7.68", "Zn 6.57 5.15 9.57", "O 6.47 1.95 9.65", "Zn 1.77 2.56 10.51", "O 1.66 4.48 10.48", "Zn 4.83 0.16 1.34 held", "O 4.84 1.97 1.00 held", "Zn 3.22 2.58 1.82 held", "O 3.22 4.54 1.96 held", "Zn 3.22 5.18 3.88 held", "O 3.23 1.94 3.77 held", "Zn 4.84 2.56 4.68 held", "O 4.84 4.53 4.76 held", "Zn 4.87 5.16 6.65", "O 4.90 1.95 6.59", "Zn 3.24 2.54 7.46", "O 3.23 4.52 7.54", "Zn 3.12 5.12 9.41", "O 3.26 1.89 9.30", "Zn 4.76 2.45 10.49", "O 4.83 4.50 10.44", "S 3.32 1.83 12.25", "C 3.33 3.11 13.56", "C 1.90 3.53 13.91", "C 1.87 4.27 15.23", "F 2.61 5.43 15.17", "F 2.44 3.48 16.20", "C 0.43 4.66 15.71", "F -0.36 3.53 15.63", "F -0.08 5.58 14.82", "C 0.34 5.23 17.17", "F 0.85 4.30 18.02", "F 1.11 6.36 17.22", "C -1.11 5.59 17.67", "F -1.87 4.46 17.61", "F -1.64 6.54 16.85", "C -1.15 6.13 19.16", "F -0.61 5.18 19.98", "F -0.39 7.26 19.22", "C -2.59 6.46 19.69", "F -3.13 7.44 18.90", "F -3.36 5.34 19.60", "C -2.63 6.95 21.18", "F -1.86 8.07 21.30", "F -2.13 5.98 21.99", "C -4.06 7.31 21.71", "F -4.87 6.23 21.69", "F -3.94 7.73 22.99", "F -4.62 8.30 20.99", "H 3.92 3.99 13.25", "H 3.83 2.66 14.43", "H 1.26 2.64 14.01", "H 1.49 4.18 13.11", "H 4.71 4.87 11.35"]}, "run_times": ["rev-vdW-DF2 relaxation of a molecule in VASP, with the learned potential PET-MAD-S choosing the steps, 2 runs (33 atoms): 560 to 885 s each on 32 vCPUs (AMD EPYC).", "single points of a molecule in VASP, in rev-vdW-DF2, optB88-vdW, BEEF-vdW (33 atoms): 979 s on 32 vCPUs (AMD EPYC).", "single points of a molecule in VASP, in r²SCAN+rVV10 (33 atoms): 434 s on 32 vCPUs (AMD EPYC).", "search over packings with the learned potential PET-MAD-S and D3, 12 runs (41 to 81 atoms): 111 to 617 s each on 16 vCPUs (AMD EPYC, Intel Xeon).", "rev-vdW-DF2 relaxation in VASP, with the learned potential PET-MAD-S choosing the steps, 12 runs (65 to 146 atoms): 477 to 3,433 s each on 32 vCPUs (AMD EPYC).", "rev-vdW-DF2 relaxation in VASP, with the learned potential PET-MAD-S choosing the steps, 6 runs (32 to 48 atoms): 331 to 652 s each on 16 vCPUs (AMD EPYC, Intel Xeon).", "single points in VASP, in rev-vdW-DF2, optB88-vdW, BEEF-vdW, 4 runs (65 to 146 atoms): 466 to 3,493 s each on 32 vCPUs (AMD EPYC, Intel Xeon).", "single points in VASP, in r²SCAN+rVV10, 6 runs (32 to 146 atoms): 650 to 3,353 s each on 32 vCPUs (AMD EPYC, Intel Xeon).", "single points in VASP, in rev-vdW-DF2, with spin, 3 runs (65 to 146 atoms): 546 to 1,532 s each on 32 vCPUs (AMD EPYC, Intel Xeon).", "single points in VASP, in rev-vdW-DF2, optB88-vdW, BEEF-vdW, 2 runs (32 to 48 atoms): 844 to 1,798 s each on 16 vCPUs (AMD EPYC).", "search over packings with the learned potential PET-MAD-S and D3, 6 runs (98 to 146 atoms): 404 to 1,520 s each on 32 vCPUs (AMD EPYC, Intel Xeon)."]}